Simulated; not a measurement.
{"series": "Adsorption of SiH3(NEt2) on monoclinic HfO₂(-111)", "what_changes": "how the surface is ended", "about": "These values are gathered from the members' own records, and the series may have further members that aren't given here. A pair of members is compared in the methods that have both. The methods disagree on it if two put it in opposite orders, each by more than any stated margin, and it's otherwise too close to tell if one is within that margin. Signs are counted likewise. A percentage is null where the mean size is within the margin. Agreement between methods doesn't show that they're right.", "quantities": [{"quantity": "adsorption energy, in eV", "methods_and_checks": ["Plane-wave PAW DFT, with one adsorbate in a periodic slab's cell. A learned potential proposed the poses, r²SCAN+rVV10 relaxed the best, and the other functionals took its lowest structure, which they relaxed again on metals and left as it was elsewhere, so another form may be lower in them. Each value is for the lowest structure found in which the adsorbate stays whole, counted from the clean slab and the free adsorbate, and is negative for binding. A member that reacted in every start, or in effect in its lowest structure, is missing. Reactions weren't searched for and no barrier was calculated, so a member with no remark on a lower product may be only metastable too. Members can also differ in their cell, as each one's coverage shows, and unlike surfaces in their slab's thickness and in how fully they're ended."], "members": [{"member": "bare monoclinic HfO₂(-111)", "note": "0.8 per nm²; Si bonded to the surface's O at 1.67 Å; its class is unchecked against measurements", "r²SCAN+rVV10": -1.9, "rev-vdW-DF2": -1.45, "RPBE-D3": -1.36, "HSE06-D3": -2.04, "ωB97M-V": -2.0}, {"member": "fluorinated monoclinic HfO₂(-111), with 18.3 F per nm²", "note": "0.8 per nm²; H bonded to the surface's Hf at 2.11 Å, with 1 Hf–F bond of the slab opened; counted from a metastable form of the clean slab; its class is unchecked against measurements", "r²SCAN+rVV10": -0.86, "rev-vdW-DF2": -0.71, "RPBE-D3": -0.67, "HSE06-D3": -0.99, "ωB97M-V": -0.85}, {"member": "hydroxylated monoclinic HfO₂(-111), with 2.3 terminal OH and 2.3 bridging OH per nm²", "note": "0.8 per nm²; Si bonded to the surface's O at 1.80 Å; its class is unchecked against measurements", "r²SCAN+rVV10": -1.55, "rev-vdW-DF2": -1.08, "RPBE-D3": -0.98, "HSE06-D3": -1.75, "ωB97M-V": -1.57}], "agreement": {"margin": 0.05, "all methods": {"on_each_member's_sign": {"agree": 3, "disagree": 0}, "on_each_pair's_order": {"agree": 3, "disagree": 0}}, "rev-vdW-DF2 against r²SCAN+rVV10": {"on_each_member's_sign": {"agree": 3, "disagree": 0}, "on_each_pair's_order": {"agree": 3, "disagree": 0}, "mean_difference": 0.357, "mean_absolute_difference_as_percent_of_the_mean_size": 24.8, "mean_absolute_difference_in_changes_between_members_as_percent_of_their_mean_size": 30.8}, "RPBE-D3 against r²SCAN+rVV10": {"on_each_member's_sign": {"agree": 3, "disagree": 0}, "on_each_pair's_order": {"agree": 3, "disagree": 0}, "mean_difference": 0.433, "mean_absolute_difference_as_percent_of_the_mean_size": 30.2, "mean_absolute_difference_in_changes_between_members_as_percent_of_their_mean_size": 36.5}, "HSE06-D3 against r²SCAN+rVV10": {"on_each_member's_sign": {"agree": 3, "disagree": 0}, "on_each_pair's_order": {"agree": 3, "disagree": 0}, "mean_difference": -0.157, "mean_absolute_difference_as_percent_of_the_mean_size": 10.9, "mean_absolute_difference_in_changes_between_members_as_percent_of_their_mean_size": 6.7}, "ωB97M-V against r²SCAN+rVV10": {"on_each_member's_sign": {"agree": 3, "disagree": 0}, "on_each_pair's_order": {"agree": 3, "disagree": 0}, "mean_difference": -0.0367, "mean_absolute_difference_as_percent_of_the_mean_size": 3.0, "mean_absolute_difference_in_changes_between_members_as_percent_of_their_mean_size": 10.6}}}]}